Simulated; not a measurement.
{"series": "Competing phases: rock-salt MgO with n times 1 Ba for Mg, with its cations in a quasi-random order, stress-free", "what_changes": "the share", "about": "These values are gathered from the members' own records, and the series may have further members that aren't given here. A pair of members is compared in the methods that have both. The methods disagree on it if two put it in opposite orders, each by more than any stated margin, and it's otherwise too close to tell if one is within that margin. Signs are counted likewise. A percentage is null where the mean size is within the margin. Agreement between methods doesn't show that they're right.", "quantities": [{"quantity": "its energy over the compounds into which it could split, in meV per formula unit", "methods_and_checks": ["DFT in VASP at 0 K, in small ordered cells, from structures that the learned potential PET-MAD proposed. Each functional has its own relaxations, but for HSE06, which is on the r²SCAN+rVV10 structures. For such cells it has no check against measurements. A doped cell is one arrangement in one shape of cell, either of which can decide the sign of a change."], "members": [{"member": "n = 1 in 16 formula units, Mg₁₅BaO₁₆", "r²SCAN+rVV10": 314.7, "PBEsol": 265.6, "LDA": 285.3, "HSE06": 298.8}, {"member": "n = 2 in 16 formula units, Mg₁₄Ba₂O₁₆", "note": "The rock-salt cell is partly rebuilt, since its framework has 4 bonds that the ideal phase lacks.", "r²SCAN+rVV10": 437.9, "PBEsol": 377.0, "LDA": 400.0, "HSE06": 416.0}, {"member": "n = 4 in 16 formula units, Mg₁₂Ba₄O₁₆", "note": "As the cell repeats, its added Ba atoms form endless rows of sites under 4 Å apart. The rock-salt cell ends in another form in the LDA than in r²SCAN+rVV10 and PBEsol, so their values are for different structures, in which some distances differ by about 0.5 Å or more, even at one volume. From some starts the learned potential relaxed the rock-salt cell into another structure, which it put about 122 meV per formula unit lower, so that cell is probably only metastable. The rock-salt cell is partly rebuilt, since in r²SCAN+rVV10 its framework has 6 bonds that the ideal phase lacks. The rock-salt cell is partly rebuilt, since in PBEsol its framework has 5 bonds that the ideal phase lacks. The rock-salt cell is partly rebuilt, since in the LDA its framework has 10 bonds that the ideal phase lacks. The rock-salt cell is at the edge of what counts as that phase, since in the LDA its bonds or its shape have changed by more than the search itself allowed.", "r²SCAN+rVV10": 515.1, "PBEsol": 456.3, "LDA": 484.4, "HSE06": 476.2}], "agreement": {"margin": 1.5, "all methods": {"on_each_member's_sign": {"agree": 3, "disagree": 0}, "on_each_pair's_order": {"agree": 3, "disagree": 0}}, "PBEsol against r²SCAN+rVV10": {"on_each_member's_sign": {"agree": 3, "disagree": 0}, "on_each_pair's_order": {"agree": 3, "disagree": 0}, "mean_difference": -56.3, "mean_absolute_difference_as_percent_of_the_mean_size": 13.3, "mean_absolute_difference_in_changes_between_members_as_percent_of_their_mean_size": 5.9}, "LDA against r²SCAN+rVV10": {"on_each_member's_sign": {"agree": 3, "disagree": 0}, "on_each_pair's_order": {"agree": 3, "disagree": 0}, "mean_difference": -32.7, "mean_absolute_difference_as_percent_of_the_mean_size": 7.7, "mean_absolute_difference_in_changes_between_members_as_percent_of_their_mean_size": 4.2}, "HSE06 against r²SCAN+rVV10": {"on_each_member's_sign": {"agree": 3, "disagree": 0}, "on_each_pair's_order": {"agree": 3, "disagree": 0}, "mean_difference": -25.6, "mean_absolute_difference_as_percent_of_the_mean_size": 6.1, "mean_absolute_difference_in_changes_between_members_as_percent_of_their_mean_size": 11.5}}}]}